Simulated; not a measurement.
{"series": "Wet etching of Si(SiH₃)(OH)₂–SiH₃ by H₂O₂, as an oxidant", "what_changes": "the number of explicit waters", "about": "These values are gathered from the members' own records, and the series may have further members that aren't given here. A pair of members is compared in the methods that have both. The methods disagree on it if two put it in opposite orders, each by more than any stated margin, and it's otherwise too close to tell if one is within that margin. Signs are counted likewise. A percentage is null where the mean size is within the margin. Agreement between methods doesn't show that they're right.", "quantities": [{"quantity": "the free-energy barrier at 25 °C, in kJ/mol, as the largest rise from the separate reactants, their complex or an intermediate", "methods_and_checks": ["Each cluster is a free molecule, whose name gives the bond that breaks after a dash, or as atoms 1 and 2 of its SMILES, and one step's rate isn't a film's etch rate. The functionals' values are def2-TZVPD single points by PySCF 2.15.1, in SMD water unless another continuum is named, on B3LYP-D4's structures, which a learned potential proposed, and with B3LYP-D4's vibrations. Any CCSD(T) is Psi4 1.11's DLPNO, with MP2's correction to the basis limit and ωB97M-V's solvation. The separate reactants are the cluster alone, and the etchant with its waters, each at 1 mol/L but for water, which is pure. Every method's barrier is along the path whose top is the lowest found by ωB97M-V, though it may start from a minimum beside that path, and every method's highest free energy is on that same path, which needn't be the lowest by the other methods. These calculations missed their check against measurements. ωB97M-V's barriers are 13 kJ/mol (17%) off on average for molecules in water, and order 49 of 53 clearly different pairs rightly, but its differences are about as far off as the measured ones are large. Against films' etch rates it's 27 kJ/mol (30%) off for Si, Ge and their compounds, and 44 (54%) too low for metals' oxides. It orders only 24 of 35 clear pairs of films rightly, and wrongly makes nitride faster than silica in dilute HF, and Ge slower than Si in H₂O₂.", "In our oxidations by peroxides, ωB97M-V is on average 14 kJ/mol (about 12% of the barrier) above CCSD(T) at 100 highest saddles whose O–O is over 1.7 Å, by up to 49, but on average level with it at 292 shorter ones. So a barrier with a long O–O is probably too high, and its choice between two mechanisms with unlike O–O lengths is unreliable.", "The products' complex is the lowest oxidised form that was found, which may lie further steps beyond the last saddle."], "members": [{"member": "no further water molecules", "note": "Oxidation in one step.", "ωB97M-V": 135.0, "PBE0-D3(BJ)": 113.9, "r²SCAN-D4": 69.9, "LC-ωPBE-D3(BJ)": 162.7, "CCSD(T)": 114.0, "ωB97M-V in C-PCM": 136.3}, {"member": "1 further water molecule", "note": "Oxidation in several steps.", "ωB97M-V": 105.6, "PBE0-D3(BJ)": 106.3, "LC-ωPBE-D3(BJ)": 112.3, "ωB97M-V in C-PCM": 109.4}, {"member": "2 further water molecules", "note": "Oxidation in several steps.", "ωB97M-V": 91.8, "PBE0-D3(BJ)": 84.2, "r²SCAN-D4": 69.2, "LC-ωPBE-D3(BJ)": 110.1, "CCSD(T)": 99.5, "ωB97M-V in C-PCM": 97.7}, {"member": "3 further water molecules", "note": "Oxidation in several steps.", "ωB97M-V": 86.6, "PBE0-D3(BJ)": 78.3, "r²SCAN-D4": 63.0, "LC-ωPBE-D3(BJ)": 106.0, "CCSD(T)": 93.3, "ωB97M-V in C-PCM": 88.0}, {"member": "4 further water molecules", "note": "Oxidation in several steps.", "ωB97M-V": 89.3, "PBE0-D3(BJ)": 75.5, "r²SCAN-D4": 58.9, "LC-ωPBE-D3(BJ)": 108.8, "ωB97M-V in C-PCM": 94.7}, {"member": "6 further water molecules", "note": "Oxidation in several steps.", "ωB97M-V": 87.9, "PBE0-D3(BJ)": 74.3, "r²SCAN-D4": 54.5, "LC-ωPBE-D3(BJ)": 110.4, "ωB97M-V in C-PCM": 91.5}]}, {"quantity": "the path's highest free energy above the separate reactants at 25 °C, in kJ/mol", "methods_and_checks": ["Each cluster is a free molecule, whose name gives the bond that breaks after a dash, or as atoms 1 and 2 of its SMILES, and one step's rate isn't a film's etch rate. The functionals' values are def2-TZVPD single points by PySCF 2.15.1, in SMD water unless another continuum is named, on B3LYP-D4's structures, which a learned potential proposed, and with B3LYP-D4's vibrations. Any CCSD(T) is Psi4 1.11's DLPNO, with MP2's correction to the basis limit and ωB97M-V's solvation. The separate reactants are the cluster alone, and the etchant with its waters, each at 1 mol/L but for water, which is pure. Every method's barrier is along the path whose top is the lowest found by ωB97M-V, though it may start from a minimum beside that path, and every method's highest free energy is on that same path, which needn't be the lowest by the other methods. These calculations missed their check against measurements. ωB97M-V's barriers are 13 kJ/mol (17%) off on average for molecules in water, and order 49 of 53 clearly different pairs rightly, but its differences are about as far off as the measured ones are large. Against films' etch rates it's 27 kJ/mol (30%) off for Si, Ge and their compounds, and 44 (54%) too low for metals' oxides. It orders only 24 of 35 clear pairs of films rightly, and wrongly makes nitride faster than silica in dilute HF, and Ge slower than Si in H₂O₂.", "In our oxidations by peroxides, ωB97M-V is on average 14 kJ/mol (about 12% of the barrier) above CCSD(T) at 100 highest saddles whose O–O is over 1.7 Å, by up to 49, but on average level with it at 292 shorter ones. So a barrier with a long O–O is probably too high, and its choice between two mechanisms with unlike O–O lengths is unreliable.", "The products' complex is the lowest oxidised form that was found, which may lie further steps beyond the last saddle."], "members": [{"member": "no further water molecules", "ωB97M-V": 135.0, "PBE0-D3(BJ)": 113.9, "r²SCAN-D4": 69.9, "LC-ωPBE-D3(BJ)": 162.7, "CCSD(T)": 114.0, "ωB97M-V in C-PCM": 136.3}, {"member": "1 further water molecule", "ωB97M-V": 105.6, "PBE0-D3(BJ)": 106.3, "LC-ωPBE-D3(BJ)": 112.3, "ωB97M-V in C-PCM": 109.4}, {"member": "2 further water molecules", "ωB97M-V": 91.8, "PBE0-D3(BJ)": 84.2, "r²SCAN-D4": 69.2, "LC-ωPBE-D3(BJ)": 110.1, "CCSD(T)": 99.5, "ωB97M-V in C-PCM": 97.7}, {"member": "3 further water molecules", "ωB97M-V": 86.6, "PBE0-D3(BJ)": 78.3, "r²SCAN-D4": 63.0, "LC-ωPBE-D3(BJ)": 106.0, "CCSD(T)": 93.3, "ωB97M-V in C-PCM": 88.0}, {"member": "4 further water molecules", "ωB97M-V": 89.3, "PBE0-D3(BJ)": 75.5, "r²SCAN-D4": 58.9, "LC-ωPBE-D3(BJ)": 108.8, "ωB97M-V in C-PCM": 94.7}, {"member": "6 further water molecules", "ωB97M-V": 87.9, "PBE0-D3(BJ)": 74.3, "r²SCAN-D4": 54.5, "LC-ωPBE-D3(BJ)": 110.4, "ωB97M-V in C-PCM": 91.5}]}]}